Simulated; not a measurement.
{"formula": "NiFe2S4", "space_group": "Fd-3m", "property": "orbital make-up of the electronic states", "method": {"name": "r²SCAN, with Löwdin's projections of the states", "program": "our DFT code", "known_error": "In our tests on 61 crystals, our DFT code and VASP agreed within 0.05 eV on a centre and 1 point on a share nine times in ten, but another choice of orbitals often changes a share by 10 to 60% of itself, and typically moves a centre by 0.1 eV, or by 0.3 for an early metal's d and 0.7 for a metal's p."}, "notes": ["Our DFT code projects the states on free atoms' orbitals, made orthogonal by Löwdin's method, and our own script averages over energy, so counts and shares are approximate.", "A shell's centre is the mean energy of the middle 80% of its filled states, over all its element's atoms, and its marks are the means around their 10% and 90% points. Its count includes its share of the bonds, so a formally empty shell has one too.", "Energies are from the Fermi level, and states are counted down to −12 eV, or −17 for S 3p. A shell may have gaps between its marks, so its centre is a mean and needn't be a level. Weight in a distant band can pull a mark far out, and the centre too.", "Densities of states are of both spins, and are converged to about 5%, except beside narrow peaks and in dips. Those at the Fermi level are averaged over about 0.1 eV, so beside a steep edge they take in its tail.", "The rest of the states lies in shells that aren't named, such as most elements' outer s, or in no orbital, as between the atoms. Most metals' empty p shells aren't projected on, so their neighbours' counts and shares take in part of that weight.", "The remaining notes are on the crystal's structure and ground state.", "Without a U, r²SCAN can turn an insulating sulfide or selenide with moments into a metal, as r²SCAN did GaV₄S₈ in our tests, though most such metals had no gap in HSE06 either.", "r²SCAN can give a metal moments that are too large, or that the real one lacks, and can choose the wrong order."], "caution": "The crystal's structure or ground state is in some doubt; see the notes after the results.", "structure": {"origin_choice": 2, "cell": {"a": 9.416}, "sites": [["Ni", "8a", 0.125, 0.125, 0.125], ["Fe", "16d", 0.5, 0.5, 0.5], ["S", "32e", 0.2565, 0.2565, 0.2565]], "relaxed_in": "r²SCAN", "starting_structure": "a guess, made by putting other elements into another crystal's structure, and relaxing or resizing it with learned potentials"}, "values": {"filled_shells": {"Ni 3d": {"electrons_per_atom": 8.7, "centre_eV": -2.12, "lower_mark_eV": -4.7, "upper_mark_eV": -0.8}, "Fe 3d": {"electrons_per_atom": 6.6, "centre_eV": -2.84, "lower_mark_eV": -5.3, "upper_mark_eV": -0.6}, "S 3p": {"electrons_per_atom": 4.5, "centre_eV": -4.58, "lower_mark_eV": -6.7, "upper_mark_eV": -1.7}}, "states_at_the_fermi_level_per_eV_per_atom": 0.39, "mean_states_per_eV_per_atom_in_ranges_from_the_fermi_level": {"−1.5 to 0 eV": 0.8, "−0.3 to 0 eV": 0.45, "0 to 0.3 eV": 0.42, "0 to 1.5 eV": 0.73}, "shares_at_the_fermi_level_percent": {"Fe 3d": 43, "S 3p": 31, "Ni 3d": 20, "the rest": 6}, "states_at_the_fermi_level_per_eV_per_atom_of_its_element": {"Ni 3d": 0.55, "Fe 3d": 0.58, "S 3p": 0.21}}, "ground_state": {"method": "r²SCAN", "program": "our DFT code", "energy_above_hull_meV_per_atom": 67, "magnetic_order": "antiferromagnetic"}, "notes_on_the_results": {"notes": ["Within 1.5 eV of the Fermi level the density of states, per eV and atom and averaged over about 0.1 eV, is highest (1.45) at +0.70 eV. It stays above half of that from +0.48 to +1.08 eV. Within 1.5 eV of the Fermi level it is lowest (0.24) at +0.30 eV.", "The remaining notes are on the crystal's structure and ground state.", "In its magnetic order, a distortion shifts atoms by up to 0.08 Å, which is averaged out in the structure that is given."]}, "run_times": {"this_property": ["Our DFT code, r²SCAN single point with density of states (28 atoms, 144 k-points, 700-point k-mesh for the density of states, spin-polarised): 2.6 min on 16 vCPUs (AMD EPYC)."]}}